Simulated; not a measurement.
{"formula": "Tl2SnTeO6", "space_group": "P-31c", "property": "band gap", "method": {"name": "HSE06, without phonons or spin–orbit coupling, but for the values that name the coupling", "program": "dft", "known_error": "In our tests on 150 semiconductors to which it gave 1 to 4 eV, HSE06 missed the measured gap by 0.3 eV on average, and was up to about 1 eV too narrow in ionic ones."}, "notes": ["HSE06's band edges were sought on its k-mesh, at points where the ground state's bands lie at or near their edges, and where its own levels pointed to a narrower gap. So a place that symmetry doesn't fix is usually taken from those bands, and is only rough.", "The change that spin–orbit coupling makes to the gap is from HSE06 made self-consistent with it.", "In our tests on 16 gaps under 4 eV, HSE06 with the coupling was 0.2 eV narrower than measured on average, and it can be 1 eV narrower in an ionic crystal.", "Coordinates of k are in the reciprocal axes of the conventional cell."], "values": {"band_gap_eV": 2.98, "gap_type": "indirect", "valence_top_at": "Γ", "conduction_bottom_at": "near k = (0.12, 0, 0)", "least_direct_gap_eV": 3.02, "least_direct_gap_at": "Γ", "band_gap_with_spin_orbit_eV": 2.91, "least_direct_gap_with_spin_orbit_eV": 2.96}, "structure": {"cell": {"a": 5.352, "c": 13.875}, "sites": [["Tl", "4f", "1/3", "2/3", 0.5618], ["Sn", "2c", "1/3", "2/3", 0.25], ["Te", "2a", 0, 0, 0.25], ["O", "12i", 0.0371, 0.3152, 0.1705]], "relaxed_in": "r²SCAN+rVV10", "starting_structure": "a guess, made by putting other elements into another crystal's structure, and relaxing or resizing it with learned potentials"}, "ground_state": {"method": "r²SCAN+rVV10", "program": "dft", "energy_above_hull_meV_per_atom": 0, "band_gap_eV": 2.46, "band_gap_with_spin_orbit_eV": 2.4, "magnetic_order": "none"}, "notes_on_the_results": {"notes": ["At their nearest, the two edges' k-points lie 0.17 Å⁻¹ apart."]}, "run_times": {"this_property": ["HSE06 single point with band energies, 2 runs (20 atoms): 8 s (12 k-points, bands at 1 k-point) and 63 s (48 k-points, bands at 4 k-points) on 16 vCPUs.", "HSE06+SOC single point with band energies (20 atoms, 12 k-points, bands at 1 k-point): 94 s on 32 vCPUs (Intel Xeon).", "Together these used 69 vCPU-minutes."]}}